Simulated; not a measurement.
{"formula": "Ti5MoMn6", "space_group": "Immm", "property": "plasma frequency and Fermi velocity", "method": {"name": "r²SCAN", "program": "The DFT code and BoltzTraP2 26.3.1", "known_error": "In our tests on 28 metals, its plasma frequencies missed the measured ones by 13% in the median and were mostly too high, most of all in the magnets Fe and FeSn, at 1.7 and 2.6 times the measured."}, "notes": ["BoltzTraP2 interpolated the bands from 578 irreducible k-points. The sums over the Fermi surface are at 300 K, without spin–orbit coupling. The plasma frequency is Drude's, unscreened. All electrons are taken to have one mean free path λ, which isn't calculated. Correlations that make electrons heavier are left out.", "These are the figures of the magnetic order that is given, and can change much with that order.", "The remaining notes are on the crystal's structure and ground state.", "r²SCAN can give a metal moments that are too large, or that the real one lacks, and can choose the wrong order."], "structure": {"cell": {"a": 4.229, "b": 5.98, "c": 12.669}, "sites": [["Ti", "2a", 0, 0, 0], ["Ti", "4i", 0, 0, 0.3304], ["Ti", "4j", 0.5, 0, 0.166], ["Mo", "2d", 0.5, 0, 0.5], ["Mn", "4h", 0, 0.2443, 0.5], ["Mn", "8l", 0, 0.253, 0.1642]], "relaxed_in": "r²SCAN", "starting_structure": "a guess, made by putting other elements into another crystal's structure, and relaxing or resizing it with learned potentials"}, "values": {"plasma_frequency_eV": 4.66, "rms_fermi_velocity_1e5_m_per_s": 3.86, "resistivity_times_mean_free_path_1e-16_ohm_m2": 9.87, "lowest_plasma_frequency_eV": 4.27, "highest_plasma_frequency_eV": 5.16, "resistivity_times_mean_free_path_along_best_axis_1e-16_ohm_m2": 8.13, "resistivity_times_mean_free_path_along_worst_axis_1e-16_ohm_m2": 11.4, "spin_polarisation_of_current_percent": -28}, "ground_state": {"method": "r²SCAN", "program": "dft", "energy_above_hull_meV_per_atom": 39, "magnetic_order": "ferrimagnetic"}, "notes_on_the_results": {"notes": ["The plasma frequency is 5.16 eV along b, 4.52 along a and 4.27 along c, with a root mean square of 4.66.", "The resistivity times λ is 8.13 × 10⁻¹⁶ Ω m² along b, 10.7 along a and 11.4 along c, with a harmonic mean of 9.87.", "The mean plasma frequency is 2.80 eV for the majority spin and 3.72 eV for the minority spin, which add in squares. In these sums the two spins have 0.09 and 0.65 states per eV and atom, with root-mean-square velocities of 6.60 and 3.29 × 10⁵ m/s. With one relaxation time, the current's spin polarisation is 28%, in favour of the minority spin."]}, "run_times": {"this_property": ["r²SCAN single point with band energies, 6 runs (12 atoms, 540 k-points, spin-polarised): from 26 s (bands at 93 k-points) to 50 s (bands at 320 k-points) on 16 vCPUs (AMD EPYC), summing to 3.6 min.", "BoltzTraP2, band interpolation and Boltzmann transport, 3 runs (12 atoms, 22 bands): from 13 s (93 irreducible k-points) to 20 s (578 irreducible k-points) on 4 vCPUs (AMD EPYC), summing to 50 s.", "Together these used 61 vCPU-minutes."]}}